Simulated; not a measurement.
{"series": "Reactions of HfI4, by its Hf–I, at models of a dielectric's sites", "what_changes": "the site", "about": "These values are gathered from the members' own records, and the series may have further members that aren't given here. A pair of members is compared in the methods that have both. The methods disagree on it if two put it in opposite orders, each by more than any stated margin, and it's otherwise too close to tell if one is within that margin. Signs are counted likewise. A percentage is null where the mean size is within the margin. Agreement between methods doesn't show that they're right.", "quantities": [{"quantity": "the reaction's enthalpy at 298 K, in kJ/mol", "methods_and_checks": ["Single points in def2-TZVPD in PySCF, on ωB97X-D3(BJ) structures (or in a few cases ωB97X-V's) that the learned potential OrbMol-v2 proposed, with harmonic thermal terms. Each is one reaction of free molecules in the gas, which was listed by rule, and the pair may react faster in another way. Against measurements on small molecules, ωB97M-V missed three of our five marks. Its reaction enthalpies are off by 7 kJ/mol on average (8%) in 27 cases with no transition metal, which passed, and by 20 (24%) in 14 with one, which missed. Its 16 rates of abstraction are off threefold on average, which passed. Its 12 other rates are off twentyfold, and their changes between like cases by 106%, which missed. The worst are its only two of transition metals: Ti(NMe2)4 with NH3 is ten million times too slow, for no known reason, and Fe(CO)4 with H2, which changes spin, 20,000 times too fast. Its 20 activation energies are off by 7 kJ/mol (42%), which missed. In that order CCSD(T), which lacks that Ti case, is off by 6%, 16%, elevenfold, eightfold and 21%. Four more cases have no calculated rate. Nearly all the rates are of silanes and germanes, and none is of Mo, W, Ru, Rh or Ir, nor of an exchange between centres, a silylation, an addition to an oxo or a transfer of O. The second reactant is a small molecule that stands for one site of a surface, and its other groups only cap the bonds that would go on into the solid. It's free in the gas, so it lacks the solid's stiffness, crowding and neighbouring sites, and a cap that bends round and binds can set a value or a trend. Each molecule is taken as a monomer, though some dimerise, as many of Al's do. No site's model was checked against a measurement on a surface. So a small difference between two sites may be chance."], "members": [{"note": "The pair has a bound form at -163 kJ/mol in ωB97M-V, far under both the free reactants and the products. Unless only a cap holds that, the molecule may stay on the site instead, or react in another way. Its own record has other doubts.", "ωB97M-V": -9.8, "PW6B95-D3(BJ)": 13.8, "PBE0-D3(BJ)": 10.5, "r²SCAN-D4": 14.1}, {"note": "In the product the new group has bent back and binds the metal again (Hf–I 3.05 Å, order 0.40), which lowers its enthalpy and entropy. A surface may not allow that, unless it's by a neighbouring group of the site itself. Its own record has other doubts.", "ωB97M-V": -20.1, "PW6B95-D3(BJ)": -16.0, "PBE0-D3(BJ)": -20.3, "r²SCAN-D4": -3.7}, {"ωB97M-V": 4.6, "PW6B95-D3(BJ)": 6.4, "PBE0-D3(BJ)": 5.1, "r²SCAN-D4": 5.9}, {"ωB97M-V": 31.9, "PW6B95-D3(BJ)": 41.1, "PBE0-D3(BJ)": 35.1, "r²SCAN-D4": 33.8}, {"note": "In the product the new group has bent back and binds the metal again (Hf–O 2.40 Å, order 0.27), which lowers its enthalpy and entropy. A surface may not allow that, unless it's by a neighbouring group of the site itself. Its own record has other doubts.", "ωB97M-V": -38.2, "PW6B95-D3(BJ)": -29.9, "PBE0-D3(BJ)": -22.8, "r²SCAN-D4": -26.9}, {"ωB97M-V": 99.8, "PW6B95-D3(BJ)": 111.5, "PBE0-D3(BJ)": 106.2, "r²SCAN-D4": 107.2}, {"note": "Its own record has doubts.", "ωB97M-V": 87.4, "PW6B95-D3(BJ)": 99.5, "PBE0-D3(BJ)": 94.3, "r²SCAN-D4": 95.4}, {"note": "In the product the new group has bent back and binds the metal again (Hf–O 2.22 Å, order 0.40; Hf–O 2.41 Å, order 0.22), which lowers its enthalpy and entropy. A surface may not allow that, unless it's by a neighbouring group of the site itself. Its own record has other doubts.", "ωB97M-V": -56.1, "PW6B95-D3(BJ)": -54.6, "PBE0-D3(BJ)": -37.5, "r²SCAN-D4": -40.6}, {"note": "Its own record has doubts.", "ωB97M-V": -42.5, "PW6B95-D3(BJ)": -39.5, "PBE0-D3(BJ)": -30.8, "r²SCAN-D4": -31.3}, {"ωB97M-V": 23.4, "PW6B95-D3(BJ)": 31.9, "PBE0-D3(BJ)": 28.6, "r²SCAN-D4": 30.3}, {"ωB97M-V": -38.3, "PW6B95-D3(BJ)": -27.3, "PBE0-D3(BJ)": -24.9, "r²SCAN-D4": -32.7}, {"ωB97M-V": -81.4, "PW6B95-D3(BJ)": -79.0, "PBE0-D3(BJ)": -72.0, "r²SCAN-D4": -71.5}, {"note": "Its own record has doubts.", "ωB97M-V": 11.1, "PW6B95-D3(BJ)": 16.5, "PBE0-D3(BJ)": 13.2, "r²SCAN-D4": 15.3}, {"ωB97M-V": 100.0, "PW6B95-D3(BJ)": 109.0, "PBE0-D3(BJ)": 103.9, "r²SCAN-D4": 103.6}, {"note": "In the product the new group has bent back and binds the metal again (Hf–O 2.33 Å, order 0.32), which lowers its enthalpy and entropy. A surface may not allow that, unless it's by a neighbouring group of the site itself. Its own record has other doubts.", "ωB97M-V": -77.2, "PW6B95-D3(BJ)": -65.0, "PBE0-D3(BJ)": -58.2, "r²SCAN-D4": -62.2}, {"ωB97M-V": -22.9, "PW6B95-D3(BJ)": -12.9, "PBE0-D3(BJ)": -10.5, "r²SCAN-D4": -17.5}, {"ωB97M-V": -38.5, "PW6B95-D3(BJ)": -35.4, "PBE0-D3(BJ)": -26.7, "r²SCAN-D4": -27.6}, {"note": "Its own record has doubts.", "ωB97M-V": -46.8, "PW6B95-D3(BJ)": -43.0, "PBE0-D3(BJ)": -34.7, "r²SCAN-D4": -35.3}, {"note": "In the product the new group has bent back and binds the metal again (Hf–N 2.41 Å, order 0.40), which lowers its enthalpy and entropy. A surface may not allow that, unless it's by a neighbouring group of the site itself. Its own record has other doubts.", "ωB97M-V": -71.1, "PW6B95-D3(BJ)": -59.5, "PBE0-D3(BJ)": -57.3, "r²SCAN-D4": -58.8}, {"ωB97M-V": -297.4, "PW6B95-D3(BJ)": -291.8, "PBE0-D3(BJ)": -296.5, "r²SCAN-D4": -287.0}, {"note": "Its own record has doubts.", "ωB97M-V": 18.7, "PW6B95-D3(BJ)": 27.3, "PBE0-D3(BJ)": 26.5, "r²SCAN-D4": 26.0}, {"note": "In the product the new group has bent back and binds the metal again (Hf–N 2.42 Å, order 0.34), which lowers its enthalpy and entropy. A surface may not allow that, unless it's by a neighbouring group of the site itself. Its own record has other doubts.", "ωB97M-V": -107.5, "PW6B95-D3(BJ)": -96.8, "PBE0-D3(BJ)": -106.5, "r²SCAN-D4": -95.0}, {"note": "In the product the new group has bent back and binds the metal again (Hf–O 2.41 Å, order 0.23; Hf–O 2.34 Å, order 0.27), which lowers its enthalpy and entropy. A surface may not allow that, unless it's by a neighbouring group of the site itself.", "ωB97M-V": -34.0, "PW6B95-D3(BJ)": -33.2, "PBE0-D3(BJ)": -23.4, "r²SCAN-D4": -8.1}, {"note": "In the product the new group has bent back and binds the metal again (Hf–I 3.12 Å, order 0.34), which lowers its enthalpy and entropy. A surface may not allow that, unless it's by a neighbouring group of the site itself. Its own record has other doubts.", "ωB97M-V": -25.2, "PW6B95-D3(BJ)": -26.5, "PBE0-D3(BJ)": -26.8, "r²SCAN-D4": -12.8}, {"note": "In the product the new group has bent back and binds the metal again (Hf–I 3.12 Å, order 0.32), which lowers its enthalpy and entropy. A surface may not allow that, unless it's by a neighbouring group of the site itself. Its own record has other doubts.", "ωB97M-V": -130.4, "PW6B95-D3(BJ)": -126.4, "PBE0-D3(BJ)": -129.6, "r²SCAN-D4": -120.6}, {"note": "In the product the new group has bent back and binds the metal again (Hf–I 2.89 Å, order 0.66; Hf–H 2.32 Å, order 0.17), which lowers its enthalpy and entropy. A surface may not allow that, unless it's by a neighbouring group of the site itself. Its own record has other doubts.", "ωB97M-V": -58.2, "PW6B95-D3(BJ)": -79.1, "PBE0-D3(BJ)": -83.0, "r²SCAN-D4": -66.9}, {"note": "Its own record has doubts.", "ωB97M-V": -9.2, "PW6B95-D3(BJ)": 11.8, "PBE0-D3(BJ)": 9.9, "r²SCAN-D4": 16.2}, {"note": "The pair has a bound form at -169 kJ/mol in ωB97M-V, far under both the free reactants and the products. Unless only a cap holds that, the molecule may stay on the site instead, or react in another way. In the product the new group has bent back and binds the metal again (Hf–N 2.37 Å, order 0.43), which lowers its enthalpy and entropy. A surface may not allow that, unless it's by a neighbouring group of the site itself. Its own record has other doubts.", "ωB97M-V": -32.4, "PW6B95-D3(BJ)": -20.7, "PBE0-D3(BJ)": -20.6, "r²SCAN-D4": -16.6}, {"note": "The pair has a bound form at -169 kJ/mol in ωB97M-V, far under both the free reactants and the products. Unless only a cap holds that, the molecule may stay on the site instead, or react in another way. Its own record has other doubts.", "ωB97M-V": 34.0, "PW6B95-D3(BJ)": 42.9, "PBE0-D3(BJ)": 36.9, "r²SCAN-D4": 37.4}, {"note": "The pair has a bound form at -128 kJ/mol in ωB97M-V, far under both the free reactants and the products. Unless only a cap holds that, the molecule may stay on the site instead, or react in another way. In the product the new group has bent back and binds the metal again (Hf–O 2.31 Å, order 0.30), which lowers its enthalpy and entropy. A surface may not allow that, unless it's by a neighbouring group of the site itself.", "ωB97M-V": -1.7, "PW6B95-D3(BJ)": 2.4, "PBE0-D3(BJ)": 11.5, "r²SCAN-D4": 18.8}, {"note": "The pair has a bound form at -128 kJ/mol in ωB97M-V, far under both the free reactants and the products. Unless only a cap holds that, the molecule may stay on the site instead, or react in another way.", "ωB97M-V": 46.3, "PW6B95-D3(BJ)": 53.6, "PBE0-D3(BJ)": 49.6, "r²SCAN-D4": 50.3}, {"note": "In the product the new group has bent back and binds the metal again (Hf–H 2.47 Å, order 0.12), which lowers its enthalpy and entropy. A surface may not allow that, unless it's by a neighbouring group of the site itself.", "ωB97M-V": 31.3, "PW6B95-D3(BJ)": 34.8, "PBE0-D3(BJ)": 37.7, "r²SCAN-D4": 39.4}, {"note": "The pair has a bound form at -133 kJ/mol in ωB97M-V, far under both the free reactants and the products. Unless only a cap holds that, the molecule may stay on the site instead, or react in another way. In the product the new group has bent back and binds the metal again (Hf–O 2.17 Å, order 0.51), which lowers its enthalpy and entropy. A surface may not allow that, unless it's by a neighbouring group of the site itself.", "ωB97M-V": 74.8, "PW6B95-D3(BJ)": 82.5, "PBE0-D3(BJ)": 85.5, "r²SCAN-D4": 86.3}, {"note": "In the product the new group has bent back and binds the metal again (Hf–O 2.34 Å, order 0.28), which lowers its enthalpy and entropy. A surface may not allow that, unless it's by a neighbouring group of the site itself.", "ωB97M-V": -21.7, "PW6B95-D3(BJ)": -11.0, "PBE0-D3(BJ)": -5.0, "r²SCAN-D4": -10.3}]}, {"quantity": "the enthalpy of the fastest path's highest saddle over the free reactants at 298 K, in kJ/mol", "methods_and_checks": ["Single points in def2-TZVPD in PySCF, on ωB97X-D3(BJ) structures (or in a few cases ωB97X-V's) that the learned potential OrbMol-v2 proposed, with harmonic thermal terms. Each is one reaction of free molecules in the gas, which was listed by rule, and the pair may react faster in another way. Against measurements on small molecules, ωB97M-V missed three of our five marks. Its reaction enthalpies are off by 7 kJ/mol on average (8%) in 27 cases with no transition metal, which passed, and by 20 (24%) in 14 with one, which missed. Its 16 rates of abstraction are off threefold on average, which passed. Its 12 other rates are off twentyfold, and their changes between like cases by 106%, which missed. The worst are its only two of transition metals: Ti(NMe2)4 with NH3 is ten million times too slow, for no known reason, and Fe(CO)4 with H2, which changes spin, 20,000 times too fast. Its 20 activation energies are off by 7 kJ/mol (42%), which missed. In that order CCSD(T), which lacks that Ti case, is off by 6%, 16%, elevenfold, eightfold and 21%. Four more cases have no calculated rate. Nearly all the rates are of silanes and germanes, and none is of Mo, W, Ru, Rh or Ir, nor of an exchange between centres, a silylation, an addition to an oxo or a transfer of O. The second reactant is a small molecule that stands for one site of a surface, and its other groups only cap the bonds that would go on into the solid. It's free in the gas, so it lacks the solid's stiffness, crowding and neighbouring sites, and a cap that bends round and binds can set a value or a trend. Each molecule is taken as a monomer, though some dimerise, as many of Al's do. No site's model was checked against a measurement on a surface. So a small difference between two sites may be chance."]}]}